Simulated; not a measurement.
{"property": "how strain changes a point defect's energies", "host": "zinc-blende ZnTe", "formula": "ZnTe", "defect": "a vacancy of Te paired with an interstitial H", "symbol": "v_Te–H_i", "method": "Plane-wave PAW DFT, in a supercell of 256 sites with one k-point away from Γ, Gaussian smearing of 0.01 eV and no symmetry, at 0 K and without vibrations, dispersion or spin–orbit coupling. Each charge starts from its own lowest site, structure and spin, which a search of many sites, rebonded shapes and random moves had found in r²SCAN and HSE06, without strain and with an older build. HSE06 relaxed the atoms to 0.005 eV/Å without strain, and to 0.01 at each strain of the series. DD-r²SCAN and r²SCAN each moved the atoms again, without strain. Each method has its own lattice and elastic constants, and its cutoff's middle is 510 eV in HSE06, 570 eV in DD-r²SCAN and 570 eV in r²SCAN. DD-r²SCAN is a dielectric-dependent global hybrid on r²SCAN, whose 12.7% of exact exchange is the inverse of r²SCAN's optical permittivity. G₀W₀ gives only the slope of the host's gap, on r²SCAN's orbitals and lattice and among 6×6×6 k-points. Each relaxed cell was searched for lower electronic states. A strained one starts from the unstrained structure and magnetic order, so another form may come lower under strain. Dipoles come from the stress less the perfect supercell's, averaged over the defect's own symmetry. Charged formation energies have Kumagai and Oba's correction, with r²SCAN's static permittivity and its slope in the strain. Their dipoles take the band edge's own slope, in place of the program's estimated offset.", "known_error": "Against measurements, and as a share of their mean size, HSE06 missed the volumes of 12 dopants in Si, Ge, GaAs and diamond by 20% on average, the pressure shifts of 16 levels in Si, Ge, GaAs and InP by 19%, and the traceless dipoles of 6 defects in Si and diamond by 26%, with every clear sign right. Most of those levels' shifts are largely the band's own. No other host was checked, and so no oxide or nitride.", "definitions": "Strain and stress are positive in tension. The conventional cell's a lies along x and its b in the plane of x and y, and tensors are listed as xx, yy, zz, yz, xz and xy. The elastic dipole is minus the formation energy's slope in the strain, with the atoms' chemical potentials fixed. The relaxation volume is that energy's slope in the pressure, where 1 Å³ is 6.24 meV/GPa. It's the crystal's change of volume at a fixed number of sites. An atom's listed neighbours are only its nearest, and may leave out bonds that are over about a tenth longer. So these volumes and the series leave out the new site that a vacancy's atom may take elsewhere, which its formation volume and enthalpy would include. A charged defect's values depend on where its electrons go, and have the Fermi level tied to the valence band's top unless they name the conduction band. Where a strain splits either edge, dipoles and slopes take its mean, while the series takes the highest valence state and the lowest conduction one. Under biaxial strain the crystal is a film on the named plane with a free face, and under uniaxial stress a bar along the named direction with free sides, both by linear elasticity. Slopes are for the printed orientation under each equivalent plane or direction. The series takes at each sign the one that lowers the energy most, as if the defect could turn.", "notes": ["By the search it can also take the charge -1, at which it wasn't strained."], "host_crystal": {"space_group": "F-43m", "a_b_c_Å": {"HSE06": [6.146, 6.146, 6.146], "DD-r²SCAN": [6.111, 6.111, 6.111], "r²SCAN": [6.114, 6.114, 6.114]}, "volume_per_atom_Å3": {"HSE06": 29.02, "DD-r²SCAN": 28.53, "r²SCAN": 28.57}, "bulk_modulus_GPa": {"HSE06": 48, "DD-r²SCAN": 51, "r²SCAN": 50}, "elastic_constants_in_HSE06_GPa": {"C11": 69, "C12": 37, "C44": 32}, "band_gap_eV": {"HSE06": 2.16, "DD-r²SCAN": 2.5, "r²SCAN": 1.8}, "gap_under_pressure_meV_per_GPa": {"HSE06": 109.3, "DD-r²SCAN": 105.5, "r²SCAN": 100.9, "G₀W₀": 112.7}, "dipole_to_add_per_unit_charge_for_the_conduction_band_in_HSE06_eV": [5.2, 5.2, 5.2, 0.0, 0.0, 0.0]}, "states": [{"charge": 1, "net_spin_μB": 0, "structure_in_HSE06": {"point_group_within_0.04_Å": "mm2", "in_words": "One H has 2 Zn at 1.80 Å, and lies 1.09 Å from a site of Te, which in the perfect crystal has 4 neighbours at a mean 2.66 Å. The host's other largest moves are Zn by 0.64 Å, Zn by 0.64 Å, Zn by 0.47 Å and Zn by 0.46 Å.", "nearest_atoms_Å": ["H 0.00 0.00 0.00", "Zn -1.22 0.55 -1.22", "Zn 1.22 0.55 1.22", "Zn -1.91 -3.01 1.91", "Zn 1.91 -3.01 -1.91"]}, "Bader_charges_and_volumes_in_HSE06": "H -0.45 e and 13.8 Å³; the perfect host's Te -0.64 e and 41.0 Å³; the perfect host's Zn +0.64 e and 17.0 Å³", "elastic_dipole_eV": {"HSE06": [-1.0, 2.6, -1.0, 0.0, -4.3, 0.0], "DD-r²SCAN": [-1.4, 2.4, -1.4, 0.0, -4.3, 0.0], "r²SCAN": [-1.3, 2.3, -1.3, 0.0, -4.2, 0.0]}, "relaxation_volume_Å3": {"HSE06": 0.7, "DD-r²SCAN": -0.3, "r²SCAN": -0.4}, "relaxation_volume_with_the_Fermi_level_at_the_conduction_band_Å3": {"HSE06": 18.2, "DD-r²SCAN": 16.6, "r²SCAN": 15.8}, "slopes_of_the_formation_energy": {"meV_per_%_of_biaxial_strain": {"(0 0 1), (1 0 0)": {"HSE06": -27, "DD-r²SCAN": -26, "r²SCAN": -25}, "(0 1 0)": {"HSE06": 48, "DD-r²SCAN": 54, "r²SCAN": 52}}, "meV_per_%_of_strain_under_uniaxial_stress": {"[1 1 0], [1 -1 0], [0 1 1], [0 1 -1]": {"HSE06": -13, "DD-r²SCAN": -13, "r²SCAN": -12}, "[1 0 -1]": {"HSE06": -20, "DD-r²SCAN": -17, "r²SCAN": -16}, "[1 0 1]": {"HSE06": 67, "DD-r²SCAN": 70, "r²SCAN": 68}}}}], "agreement_of_the_methods": "Each of the defect's volumes and slopes has 3 methods. Of the 6 that aren't close to zero, they agree on every sign, and their range is a median 9% of the largest size.", "series_in_HSE06": {"hydrostatic_pressure": {"volume_change_%": [-1.5, 0.0, 1.5], "pressure_GPa": [0.74, 0.0, -0.69], "band_gap_eV": [2.236, 2.157, 2.08], "charge_+1": {"change_in_formation_energy_meV": [-1, 0, -8], "the_same_at_the_conduction_band_meV": [78, 0, -85], "mean_distance_from_H_to_its_2_nearest_Zn_Å": [1.794, 1.804, 1.815]}}, "biaxial_strain_on_(0 0 1)_unless_another_is_named": {"strain_%": [-2.0, -1.0, 0.0, 1.0, 2.0], "stress_GPa": [-1.42, -0.68, 0.0, 0.64, 1.24], "volume_change_per_unit_strain": 0.93, "band_gap_eV": [2.188, 2.176, 2.157, 2.056, 1.958], "rise_of_the_valence_top_beyond_its_mean_slope_meV": [60, 28, 0, 51, 98], "what_spin–orbit_coupling_would_add_to_that_rise_meV": [3, 1, 0, -24, -44], "charge_+1": {"plane": ["(0 1 0)", "(0 1 0)", null, "(0 0 1)", "(0 0 1)"], "change_in_formation_energy_meV": [-64, -26, 0, 19, 26], "the_same_at_the_conduction_band_meV": [-33, -8, 0, -82, -173], "mean_distance_from_H_to_its_2_nearest_Zn_Å": [1.78, 1.792, 1.804, 1.807, 1.808]}}, "uniaxial_stress_along_[1 1 0]_unless_another_is_named": {"strain_%": [-1.0, 0.0, 1.0], "stress_GPa": [-0.67, 0.0, 0.64], "volume_change_per_unit_strain": 0.46, "band_gap_eV": [2.131, 2.157, 2.107], "rise_of_the_valence_top_beyond_its_mean_slope_meV": [48, 0, 25], "what_spin–orbit_coupling_would_add_to_that_rise_meV": [-22, 0, -3], "charge_+1": {"direction": ["[1 0 1]", null, "[1 0 -1]"], "change_in_formation_energy_meV": [-21, 0, 1], "the_same_at_the_conduction_band_meV": [-47, 0, -49], "mean_distance_from_H_to_its_2_nearest_Zn_Å": [1.795, 1.804, 1.807]}}}, "run_times": ["HSE06 relaxation and search for lower states of the perfect supercell, in the DFT code (256 atoms): 156 s on one H200.", "HSE06 relaxation and search for lower states, in the DFT code (256 atoms): 180 s on one H100.", "HSE06 relaxations and searches for lower states under strain of the perfect supercell, in the DFT code, 5 runs (256 atoms): 285 to 548 s each on one H200.", "HSE06 relaxations and searches for lower states under strain, in the DFT code (256 atoms): 1,361 s on one H100.", "DD-r²SCAN relaxation and search for lower states of the perfect supercell, in the DFT code (256 atoms): 215 s on one H200.", "DD-r²SCAN relaxation and search for lower states, in the DFT code (256 atoms): 233 s on one H100.", "r²SCAN relaxation and search for lower states of the perfect supercell, in the DFT code (256 atoms): 479 s on 32 vCPUs (AMD EPYC).", "r²SCAN relaxation and search for lower states, in the DFT code (256 atoms): 753 s on 32 vCPUs (AMD EPYC 9755)."]}